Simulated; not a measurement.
{"formula": "Sc6Si5", "space_group": "Ibam", "property": "plasma frequency and Fermi velocity", "method": {"name": "r²SCAN", "program": "The DFT code and BoltzTraP2 26.3.1", "known_error": "In our tests on 28 metals, its plasma frequencies missed the measured ones by 13% in the median and were mostly too high, most of all in the magnets Fe and FeSn, at 1.7 and 2.6 times the measured."}, "notes": ["BoltzTraP2 interpolated the bands from 4232 irreducible k-points. The sums over the Fermi surface are at 300 K, without spin–orbit coupling. The plasma frequency is Drude's, unscreened. All electrons are taken to have one mean free path λ, which isn't calculated. Correlations that make electrons heavier are left out."], "structure": {"cell": {"a": 8.242, "b": 17.545, "c": 5.752}, "sites": [["Sc", "8g", 0, 0.3076, 0.25], ["Sc", "8j", 0.1259, 0.138, 0], ["Sc", "8j", 0.2468, 0.44, 0], ["Si", "4a", 0, 0, 0.25], ["Si", "8j", 0.0817, 0.5675, 0], ["Si", "8j", 0.1952, 0.7918, 0]], "relaxed_in": "r²SCAN", "starting_structure": "a guess, made by putting other elements into another crystal's structure, and relaxing or resizing it with learned potentials"}, "values": {"plasma_frequency_eV": 1.54, "rms_fermi_velocity_1e5_m_per_s": 1.91, "resistivity_times_mean_free_path_1e-16_ohm_m2": 45.2, "lowest_plasma_frequency_eV": 1.18, "highest_plasma_frequency_eV": 1.88, "resistivity_times_mean_free_path_along_best_axis_1e-16_ohm_m2": 37.5, "resistivity_times_mean_free_path_along_worst_axis_1e-16_ohm_m2": 58.9}, "ground_state": {"method": "r²SCAN", "program": "dft", "energy_above_hull_meV_per_atom": 99, "magnetic_order": "none"}, "notes_on_the_results": {"notes": ["The plasma frequency is 1.88 eV along c, 1.49 along a and 1.18 along b, with a root mean square of 1.54. On their own k-mesh, these sums have 0.47 states per eV and atom at the Fermi level.", "The resistivity times λ is 37.5 × 10⁻¹⁶ Ω m² along c, 44.1 along a and 58.9 along b, with a harmonic mean of 45.2."]}, "run_times": {"this_property": ["r²SCAN single point with band energies, 15 runs (22 atoms, 135 k-points): from 12 s (bands at 40 k-points) to 90 s (bands at 1,058 k-points) on 16 vCPUs (AMD EPYC), summing to 13 min.", "BoltzTraP2, band interpolation and Boltzmann transport, 5 runs (22 atoms, 7 bands): from 2 s (40 irreducible k-points) to 17 s (1,634 irreducible k-points) on 4 vCPUs (AMD EPYC), summing to 28 s.", "BoltzTraP2, band interpolation and Boltzmann transport (22 atoms, 7 bands, 4,232 irreducible k-points): 60 s on 32 vCPUs (AMD EPYC).", "Together these used 4.1 vCPU-hours."]}}